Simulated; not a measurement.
{"formula": "Rb2Ti3O7", "space_group": "P2_1/m", "property": "effective masses", "method": {"name": "r²SCAN without spin–orbit coupling or phonons, as the bare bands' conductivity masses, averaged over each edge's carriers at 300 K", "program": "The DFT code and BoltzTraP2 26.3.1"}, "notes": ["A carrier's mass is the harmonic mean over directions.", "The distance to the next band is the least at one k-point, among the states within 0.1 eV of the edge.", "Values are capped at 50 mₑ. A heavier mass is only rough, and the interpolation's noise can make it far too light.", "Coordinates of k are in the reciprocal axes of the conventional cell.", "The remaining notes are on the crystal's structure and ground state.", "In a wide-gap oxide of Ti, V, Nb, Ta, Mo or W, the gap in r²SCAN is typically 0 to 15% below the measured edge of absorption, by our tests."], "caution": "Some of these results are doubtful; see the notes after them.", "values": {"electron_mass_mₑ": 4.7, "electron_masses_by_direction_mₑ": {"along b": 1.7, "at 4° from a": 30, "at 4° from the normal to the ab plane": "over 50"}, "electron_density_of_states_mass_mₑ": 6.6, "effective_density_of_conduction_states_at_300_K_per_cm3": 4.3e+20, "conduction_bottom_at": "zone-boundary point k = (0.5, 0, 0)", "distance_to_the_next_conduction_band_eV": 0.04, "hole_mass_mₑ": 9.7, "hole_masses_by_direction_mₑ": {"along b": 4.3, "at 5° from the normal to the bc plane": 16, "at 5° from c": "over 50"}, "hole_density_of_states_mass_mₑ": 14, "effective_density_of_valence_states_at_300_K_per_cm3": 1.4e+21, "valence_top_at": "near k = (0.36, 0.46, −0.51)", "distance_to_the_next_valence_band_eV": 0.0}, "structure": {"cell": {"a": 9.26, "b": 3.856, "c": 9.608, "beta": 100.75}, "sites": [["Rb", "2e", 0.0998, 0.25, 0.1769], ["Rb", "2e", 0.6568, 0.25, 0.0077], ["Ti", "2e", 0.1701, 0.25, 0.7152], ["Ti", "2e", 0.4816, 0.25, 0.6286], ["Ti", "2e", 0.7793, 0.25, 0.5254], ["O", "2e", 0.1385, 0.25, 0.8882], ["O", "2e", 0.2538, 0.25, 0.512], ["O", "2e", 0.3977, 0.25, 0.7838], ["O", "2e", 0.5445, 0.25, 0.4241], ["O", "2e", 0.6805, 0.25, 0.6929], ["O", "2e", 0.8203, 0.25, 0.3275], ["O", "2e", 0.9605, 0.25, 0.6241]], "relaxed_in": "r²SCAN", "starting_structure": "a guess, made by putting other elements into another crystal's structure, and relaxing or resizing it with learned potentials"}, "ground_state": {"method": "r²SCAN", "program": "dft", "energy_above_hull_meV_per_atom": 16, "magnetic_order": "none"}, "notes_on_the_results": {"notes": ["Electrons, whose edge lies at the zone-boundary point k = (0.5, 0, 0): 1.66 mₑ along b, 30.0 at 4° from a and 310 at 4° from the normal to the ab plane, with a harmonic mean of 4.68. Their density-of-states mass, with all bands and valleys, is 6.63 mₑ. At the edge's own wavevector, the next band lies 0.14 eV higher. Among the states within 0.1 eV of the edge, that vertical distance falls to about 0.04 eV.", "Holes, whose edge lies at a point near k = (0.36, 0.46, −0.51): 4.29 mₑ along b, 16.5 at 5° from the normal to the bc plane and 60 at 5° from c, with a harmonic mean of 9.67. Their density-of-states mass, with all bands and valleys, is 14.4 mₑ. At the edge's own wavevector, the next band lies 0.02 eV lower. Among the states within 0.1 eV of the edge, that vertical distance falls to zero."], "on_the_method": {"known_error": "We have no test on bands as narrow as its electrons' and holes', whose masses depend strongly on the functional, and whose real carriers often hop as small polarons."}}, "run_times": {"this_property": ["r²SCAN single point with band energies, 5 runs (24 atoms, 30 k-points): from 12 s (bands at 55 k-points) to 55 s (bands at 298 k-points) on 16 vCPUs (Intel Xeon), summing to 3.4 min.", "r²SCAN single point with band energies (24 atoms, 30 k-points, bands at 1 k-point): 14 s on 4 vCPUs (Intel Xeon).", "BoltzTraP2, band interpolation and Boltzmann transport (24 atoms, 11 bands, 580 irreducible k-points): 9 s on 4 vCPUs (AMD EPYC).", "Together these used 55 vCPU-minutes."]}}